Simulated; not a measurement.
{"formula": "BaPd2S3", "space_group": "P4_12_12", "property": "effective masses", "method": {"name": "r²SCAN without spin–orbit coupling or phonons, as the bare bands' conductivity masses, averaged over each edge's carriers at 300 K", "program": "The DFT code and BoltzTraP2 26.3.1"}, "notes": ["A carrier's mass is the harmonic mean over directions.", "The distance to the next band is the least at one k-point, among the states within 0.1 eV of the edge.", "Coordinates of k are in the reciprocal axes of the conventional cell."], "caution": "Some of these results are doubtful; see the notes after them.", "values": {"electron_mass_mₑ": 0.86, "electron_masses_by_direction_mₑ": {"in the ab plane": 1.3, "along c": 0.51}, "electron_density_of_states_mass_mₑ": 3.5, "effective_density_of_conduction_states_at_300_K_per_cm3": 1.7e+20, "conduction_bottom_at": "near k = (0.31, 0.31, 0)", "distance_to_the_next_conduction_band_eV": 0.0, "hole_mass_mₑ": 1.3, "hole_masses_by_direction_mₑ": {"in the ab plane": 1.1, "along c": 1.8}, "hole_density_of_states_mass_mₑ": 1.2, "effective_density_of_valence_states_at_300_K_per_cm3": 3.3e+19, "valence_top_at": "Γ", "distance_to_the_next_valence_band_eV": 0.05}, "structure": {"cell": {"a": 6.755, "c": 12.56}, "sites": [["Ba", "4a", 0.1928, 0.1928, 0], ["Pd", "8b", 0.0024, 0.2507, 0.3747], ["S", "4a", 0.7485, 0.7485, 0], ["S", "8b", 0.1826, 0.2527, 0.7499]], "relaxed_in": "r²SCAN", "starting_structure": "a guess, made by putting other elements into another crystal's structure, and relaxing or resizing it with learned potentials"}, "ground_state": {"method": "r²SCAN", "program": "dft", "energy_above_hull_meV_per_atom": 18, "magnetic_order": "none"}, "notes_on_the_results": {"notes": ["The gap of these bands, 0.89 eV, is well under HSE06's with spin–orbit coupling, 1.79, so their edges may be other states than the real ones, or have other shapes.", "The remaining notes are on the crystal's structure and ground state.", "At its size, the gap in r²SCAN is typically 20 to 40% too narrow, by our tests, and can be under half the real one."], "on_the_method": {"known_error": "These bands' gap is far from HSE06's, which our tests don't cover, and a light band's mass can then be off by a factor of two or more."}}, "run_times": {"this_property": ["r²SCAN single point with band energies, 6 runs (24 atoms, 64 k-points): from 20 s (bands at 18 k-points) to 2.8 min (bands at 320 k-points) on 16 vCPUs (AMD EPYC), summing to 8.3 min.", "r²SCAN single point with band energies (24 atoms, 64 k-points, bands at 1 k-point): 39 s on 4 vCPUs (AMD EPYC).", "BoltzTraP2, band interpolation and Boltzmann transport (24 atoms, 10 bands, 594 irreducible k-points): 9 s on 4 vCPUs (AMD EPYC).", "Together these used 2.3 vCPU-hours."]}}